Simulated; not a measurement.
{"formula": "La2Y3In4", "space_group": "P2_1/c", "property": "magnetic ground state among collinear orders", "method": {"name": "r²SCAN", "program": "dft", "known_error": "On metals with no moment on V to Ni or in an f shell in our tests, it told rightly whether a magnet has a net moment or is an antiferromagnet in 4 of 7, gave moments to 7 of 18 that have no magnetic order, and made weak magnets' moments several times too large. Its competing phases and elements may have used any of our builds. Put on one zero, their energies agreed within 0.13 meV per atom in nine of ten, but about one magnetic run in fifty ended in another state."}, "values": {"magnetic_order": "none", "kind_of_order_is_decided_in_this_method": true, "net_moment_μB_per_formula_unit": 0.0}, "structure": {"cell": {"a": 8.466, "b": 8.451, "c": 8.132, "beta": 108.04}, "sites": [["La", "4e", 0.3065, 0.1791, 0.4287], ["Y", "2a", 0, 0, 0], ["Y", "4e", 0.253, 0.673, 0.2519], ["In", "4e", 0.0053, 0.1238, 0.6283], ["In", "4e", 0.4205, 0.5337, 0.6394]], "relaxed_in": "r²SCAN", "starting_structure": "a guess, made by putting other elements into another crystal's structure, and relaxing or resizing it with learned potentials"}, "ground_state": {"method": "r²SCAN", "program": "dft", "energy_above_hull_meV_per_atom": 0}, "notes_on_the_results": {"notes": ["No lower state came from starting with parallel spins."]}}